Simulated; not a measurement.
{"series": "The 180° wall on (31-40), an IDB* with a kink every 3½ cells, whose step moves those kinks, in bulk AlP that is strained across its polar axis", "what_changes": "the biaxial strain", "about": "These values are gathered from the members' own records, and the series may have further members that aren't given here. A pair of members is compared in the methods that have both. The methods disagree on it if two put it in opposite orders, each by more than any stated margin, and it's otherwise too close to tell if one is within that margin. Signs are counted likewise. A percentage is null where the mean size is within the margin. Agreement between methods doesn't show that they're right.", "quantities": [{"quantity": "the wall's energy, in mJ/m²", "methods_and_checks": ["Plane-wave PAW DFT at 0 K in the DFT code. r²SCAN+rVV10, r²SCAN and PBEsol each have their own structures, and the LDA and HSE06 are single points on the first's, scaled to their own lattices. No directly measured wall energy was found to check these against."], "members": [{"member": "−3%", "r²SCAN+rVV10": 290.0, "r²SCAN": 274.6, "PBEsol": 268.3, "LDA": 283.3, "HSE06": 273.7}, {"member": "0%", "r²SCAN+rVV10": 238.9, "r²SCAN": 226.2, "PBEsol": 220.9, "LDA": 233.7, "HSE06": 225.6}, {"member": "+3%", "r²SCAN+rVV10": 190.7, "r²SCAN": 180.4, "PBEsol": 174.4, "LDA": 185.1, "HSE06": 179.8}], "agreement": {"margin": 2.0, "all methods": {"on_each_member's_sign": {"agree": 3, "disagree": 0}, "on_each_pair's_order": {"agree": 3, "disagree": 0}}, "r²SCAN against r²SCAN+rVV10": {"on_each_member's_sign": {"agree": 3, "disagree": 0}, "on_each_pair's_order": {"agree": 3, "disagree": 0}, "mean_difference": -12.8, "mean_absolute_difference_as_percent_of_the_mean_size": 5.3, "mean_absolute_difference_in_changes_between_members_as_percent_of_their_mean_size": 5.1}, "PBEsol against r²SCAN+rVV10": {"on_each_member's_sign": {"agree": 3, "disagree": 0}, "on_each_pair's_order": {"agree": 3, "disagree": 0}, "mean_difference": -18.7, "mean_absolute_difference_as_percent_of_the_mean_size": 7.8, "mean_absolute_difference_in_changes_between_members_as_percent_of_their_mean_size": 5.4}, "LDA against r²SCAN+rVV10": {"on_each_member's_sign": {"agree": 3, "disagree": 0}, "on_each_pair's_order": {"agree": 3, "disagree": 0}, "mean_difference": -5.83, "mean_absolute_difference_as_percent_of_the_mean_size": 2.4, "mean_absolute_difference_in_changes_between_members_as_percent_of_their_mean_size": 1.5}, "HSE06 against r²SCAN+rVV10": {"on_each_member's_sign": {"agree": 3, "disagree": 0}, "on_each_pair's_order": {"agree": 3, "disagree": 0}, "mean_difference": -13.5, "mean_absolute_difference_as_percent_of_the_mean_size": 5.6, "mean_absolute_difference_in_changes_between_members_as_percent_of_their_mean_size": 5.4}}}, {"quantity": "the barrier to one step of the whole wall, in mJ/m²", "methods_and_checks": ["Plane-wave PAW DFT at 0 K in the DFT code. r²SCAN+rVV10, r²SCAN and PBEsol each have their own structures, and the LDA and HSE06 are single points on the first's, scaled to their own lattices. These barriers are for a periodic cell, and none has been checked against a measurement. In AlN eight defects' effects on one changed by 100% of their mean size, on average, in a cell of twice the area."], "members": [{"member": "−3%", "r²SCAN+rVV10": 143.1, "r²SCAN": 143.7, "PBEsol": 133.0, "LDA": 137.5, "HSE06": 144.1}, {"member": "0%", "r²SCAN+rVV10": 120.9, "r²SCAN": 121.7, "PBEsol": 110.9, "LDA": 114.4, "HSE06": 121.1}, {"member": "+3%", "r²SCAN+rVV10": 104.4, "r²SCAN": 105.4, "PBEsol": 93.9, "LDA": 96.7, "HSE06": 104.4}], "agreement": {"margin": 2.0, "all methods": {"on_each_member's_sign": {"agree": 3, "disagree": 0}, "on_each_pair's_order": {"agree": 3, "disagree": 0}}, "r²SCAN against r²SCAN+rVV10": {"on_each_member's_sign": {"agree": 3, "disagree": 0}, "on_each_pair's_order": {"agree": 3, "disagree": 0}, "mean_difference": 0.8, "mean_absolute_difference_as_percent_of_the_mean_size": 0.7, "mean_absolute_difference_in_changes_between_members_as_percent_of_their_mean_size": 1.0}, "PBEsol against r²SCAN+rVV10": {"on_each_member's_sign": {"agree": 3, "disagree": 0}, "on_each_pair's_order": {"agree": 3, "disagree": 0}, "mean_difference": -10.2, "mean_absolute_difference_as_percent_of_the_mean_size": 8.3, "mean_absolute_difference_in_changes_between_members_as_percent_of_their_mean_size": 1.3}, "LDA against r²SCAN+rVV10": {"on_each_member's_sign": {"agree": 3, "disagree": 0}, "on_each_pair's_order": {"agree": 3, "disagree": 0}, "mean_difference": -6.6, "mean_absolute_difference_as_percent_of_the_mean_size": 5.4, "mean_absolute_difference_in_changes_between_members_as_percent_of_their_mean_size": 5.4}, "HSE06 against r²SCAN+rVV10": {"on_each_member's_sign": {"agree": 3, "disagree": 0}, "on_each_pair's_order": {"agree": 3, "disagree": 0}, "mean_difference": 0.4, "mean_absolute_difference_as_percent_of_the_mean_size": 0.3, "mean_absolute_difference_in_changes_between_members_as_percent_of_their_mean_size": 2.6}}}]}